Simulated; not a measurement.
{"material": "Pnma Sb₂Se₃(100) on I-42d ZnSnAs₂(110)", "family": "junctions of semiconductors and insulators", "design": {"substrate": "ZnSnAs2", "film": "Sb2Se3", "fit": 1}, "method": "One abrupt interface between two stoichiometric slabs in vacuum, at 0 K, with the film strained to the substrate. Indices are on the axes of each space group's standard setting. Each crystal was relaxed beforehand in r²SCAN+rVV10 in VASP. The learned potential PET-MAD ranked its faces and endings, and with D3 chose the arrangement, and but for magnetic metals and some other magnets set the film's thinning and inner displacements and each slab's far face, which DFT holds as they are. r²SCAN+rVV10 in our DFT code (PAW, 480 eV, dipole correction) relaxed up to 6 Å on each side of the interface, and the same atoms of each slab alone, for up to three pairs of endings. The values are those of the pair with the highest work of separation less the cost of its two cuts, which is the potential's less what the bare slabs gain in DFT. Band edges are those of the unstrained bulk crystals in HSE06, plus any spin–orbit shift from r²SCAN in VASP, lined up by the atoms' potentials in each slab's middle, and followed to the interface along any field there.", "check_against_measurements": {"summary": "The valence offsets were compared with published measurements on 103 pairs, whatever face was measured, and the conduction offsets on 40, many of them derived from measured gaps. They were 0.91 and 0.93 eV off (root mean square). Half of the valence offsets were within 0.38 eV, but 19 missed by over 1 eV, and the worst by 3.9 eV. Sorted afterwards, those with a face that is said to be made neutral by a partly filled plane, or with a warning of a field, did no better than predicting no change, and those with a gap of over 6 eV were about 1.2 eV off. The work and the dipole are unchecked. About a fifth of the library was added after this comparison: most of its magnets, ordered alloys and semimetals, every crystal of over 24 atoms, and those with Pr, Nd or a noble gas.", "properties": {"valence offset": {"bar": "missed, with a mean error in a change of 0.92 eV, against a bar of 0.35 and 1.76 for predicting no change", "least_change_taken_as_resolved": "0.95 eV"}, "conduction offset": {"bar": "missed, with a mean error in a change of 0.70 eV, against a bar of 0.35 and 1.42 for predicting no change", "least_change_taken_as_resolved": "0.95 eV"}}}, "known_limit": "Our DFT code often warns that a k-mesh, which is shifted off Γ, lacks the crystal's symmetry. For 107 bulk crystals with that warning, the HSE06 gaps were within 0.1 eV of VASP's. Its effect on the slabs is untested.", "warnings": ["Nothing tests how far the two crystals would react in time, or whether this interface could be grown. Other faces, endings or oxygen contents can give very different values."], "caution": "Some of these results are doubtful; see the notes after them.", "substrate": {"formula": "ZnSnAs2", "space_group": "I-42d", "lattice_lengths_A": [5.851, 5.851, 11.709], "face": "(110)", "cells_in_the_ending": 1, "outer_planes_before_relaxing": "ZnSnAs₂, ZnSnAs₂ at 2.2 Å", "on_the_relaxed_bare_face": "each element's outermost atom lies at a depth of 0.0 Å for As, 0.7 Å for Sn and 0.8 Å for Zn", "hse06_gap_eV": 0.64, "r2scan_rvv10_gap_without_spin_orbit_coupling_eV": 0.35, "spin_orbit_coupling_included": true, "bare_ionisation_energy_eV": 5.12, "bare_electron_affinity_eV": 4.48}, "film": {"formula": "Sb2Se3", "space_group": "Pnma", "lattice_lengths_A": [11.993, 3.991, 11.636], "face": "(100)", "cells_in_the_ending": 1, "outer_planes_before_relaxing": "Se, SbSe at 0.9 Å, SbSe at 2.0 Å, SbSe at 3.0 Å", "on_the_relaxed_bare_face": "each element's outermost atom lies at a depth of 0.0 Å for Se and 0.8 Å for Sb", "note": "The lattice lengths are the unstrained crystal's, and the bare levels the strained film's.", "hse06_gap_eV": 1.34, "r2scan_rvv10_gap_without_spin_orbit_coupling_eV": 1.12, "spin_orbit_coupling_included": true, "bare_ionisation_energy_eV": 5.54, "bare_electron_affinity_eV": 4.2}, "fit": "2 cells of Sb₂Se₃(100) on 2 of ZnSnAs₂(110), with [010] along [1-10], in 96.9 Å² and 168 atoms; the film is strained by +3.6% and +0.6% in the plane and −1.5% along its normal", "values": {"valence_offset_eV": -0.73, "conduction_offset_eV": -0.03, "work_of_separation_J_per_m2": 0.5, "shortest_distance_across_A": 2.42, "interface_dipole_eV": -0.31, "alignment": "between types I and II, as the two conduction edges are nearly level"}, "standard_errors": {}, "definitions": {"valence_offset_eV": "The film's valence edge less the substrate's.", "conduction_offset_eV": "The film's conduction edge less the substrate's.", "work_of_separation_J_per_m2": "The energy to part the interface into two relaxed slabs, with the film still strained.", "shortest_distance_across_A": "The shortest distance between an atom of the substrate and one of the film.", "interface_dipole_eV": "How far joining raises the film's levels against the substrate's, from where a common vacuum level puts them."}, "search": ["the learned potential PET-MAD, with D3's dispersion, relaxed 32 placings, and has a work of separation of 0.51 J/m² for this one", "ZnSnAs₂ ends, before relaxing and in one cell of its face, in ZnSnAs₂, ZnSnAs₂ at 2.2 Å", "Sb₂Se₃ ends, before relaxing and in one cell of its face, in Se, SbSe at 0.9 Å, SbSe at 2.0 Å, SbSe at 3.0 Å"], "other_endings": [], "bonding": "shortest distance across 2.42 Å (Se–As, the film's atom first); contacts within 1.17 times their covalent radii and 0.7 Å of both atoms' shortest: Se–As 1.0 per nm² at 2.42 Å, Se–Zn 1.0 per nm² at 2.55 Å, Se–Sn 1.0 per nm² at 2.63 Å, Sb–As 2.1 per nm² at 2.68–2.80 Å", "structure": {"cell_A": [[4.775, 6.757, 0.0], [-9.562, 6.757, 0.0], [0.0, 0.0, 60.48]], "symbols": "As Zn Sn As As Zn Sn As As Zn Sn As As Zn Sn As As Zn Sn As As Zn Sn As As Zn Sn As As Zn Sn As As Zn Sn As As Zn Sn As As Zn Sn As As Zn Sn As As Zn Sn As As Zn Sn As As Zn Sn As As Zn Sn As As Zn Sn As As Zn Sn As As Zn Sn As As Zn Sn As As Zn Sn As As Zn Sn As Se Sb Se Se Sb Sb Se Se Sb Se Se Sb Se Se Sb Sb Se Se Sb Se Se Sb Se Se Sb Sb Se Se Sb Se Se Sb Se Se Sb Sb Se Se Sb Se Se Sb Se Se Sb Sb Se Se Sb Se Se Sb Se Se Sb Sb Se Se Sb Se Se Sb Se Se Sb Sb Se Se Sb Se Se Sb Se Se Sb Sb Se Se Sb Se", "substrate_atoms": 88, "positions_from_the_learned_potential_A": [[-4.71, 10.83, 7.52], [-6.89, 9.85, 8.18], [-9.19, 6.59, 8.15], [-6.96, 7.55, 7.46], [1.25, 4.32, 9.7], [-6.06, 6.8, 9.64], [-3.58, 10.11, 9.77], [-3.69, 7.49, 9.9], [-7.22, 7.52, 11.73], [-4.78, 13.5, 11.87], [-7.17, 10.14, 11.85], [-4.71, 11.05, 11.96], [-3.53, 7.68, 13.82], [-1.2, 3.38, 13.92], [-5.98, 6.76, 13.92], [1.14, 4.14, 14.02], [-4.84, 10.9, 15.89], [2.39, 3.38, 15.99], [-0.0, 0.0, 15.99], [-7.12, 7.68, 16.08], [1.25, 4.3, 17.96], [-5.98, 6.76, 18.06], [-1.2, 3.38, 18.06], [-3.65, 7.52, 18.15], [-7.23, 7.52, 20.03], [-0.0, 0.0, 20.12], [2.39, 3.38, 20.12], [-4.73, 11.06, 20.22], [-3.53, 7.68, 22.09], [-3.59, 10.14, 22.19], [-5.98, 6.76, 22.19], [1.14, 4.14, 22.29], [-4.83, 10.87, 24.16], [2.39, 3.39, 24.26], [-4.78, 13.49, 24.26], [-7.12, 7.7, 24.36], [1.31, 4.24, 26.26], [1.24, 6.66, 26.37], [-1.15, 3.43, 26.22], [-3.63, 7.48, 26.43], [-7.15, 7.68, 28.33], [-9.26, 6.62, 28.01], [2.0, 3.57, 28.78], [-4.95, 11.05, 28.48], [-2.31, 4.08, 7.52], [0.28, 9.85, 8.18], [-2.02, 6.59, 8.15], [0.21, 7.55, 7.46], [-5.92, 4.32, 9.7], [1.11, 6.8, 9.64], [-1.18, 3.35, 9.77], [3.48, 7.49, 9.9], [-0.05, 7.52, 11.73], [-2.39, 6.75, 11.87], [-4.77, 3.39, 11.85], [-2.32, 4.29, 11.96], [-1.14, 0.92, 13.82], [-3.59, 10.14, 13.92], [1.19, 6.76, 13.92], [-1.26, 10.9, 14.02], [-2.45, 4.14, 15.89], [-4.78, 3.38, 15.99], [-2.39, 6.76, 15.99], [0.05, 7.68, 16.08], [-5.92, 4.3, 17.96], [1.19, 6.76, 18.06], [-3.59, 10.14, 18.06], [3.52, 7.52, 18.15], [-0.06, 7.52, 20.03], [-2.39, 6.76, 20.12], [-4.78, 3.38, 20.12], [-2.34, 4.3, 20.22], [-1.14, 0.92, 22.09], [-1.2, 3.38, 22.19], [1.19, 6.76, 22.19], [-1.26, 10.9, 22.29], [-2.49, 4.14, 24.09], [-0.02, 10.11, 24.23], [-2.39, 6.75, 24.25], [0.07, 7.66, 24.41], [-5.99, 4.35, 26.14], [-5.99, 6.8, 26.36], [-3.64, 10.11, 26.39], [3.52, 7.55, 26.39], [-0.05, 7.53, 28.33], [-2.3, 6.52, 28.25], [-4.59, 3.37, 28.08], [-2.14, 4.1, 28.52], [2.51, 5.6, 53.02], [2.32, 8.25, 52.21], [-3.41, 12.31, 52.21], [-0.56, 7.77, 51.14], [-5.56, 11.3, 50.97], [-1.18, 10.73, 50.17], [3.08, 7.72, 49.83], [-3.52, 9.86, 49.08], [0.32, 7.09, 48.81], [0.07, 9.84, 48.02], [-5.9, 11.53, 47.06], [-3.26, 12.2, 46.31], [2.46, 8.16, 46.08], [-2.89, 9.4, 45.25], [2.34, 5.71, 44.94], [0.23, 9.75, 44.24], [-4.11, 12.81, 43.94], [0.12, 7.29, 43.11], [-3.75, 9.99, 42.88], [-1.09, 10.69, 42.12], [2.49, 5.61, 41.15], [2.23, 8.3, 40.4], [-3.47, 12.37, 40.18], [-0.52, 7.75, 39.34], [-5.74, 11.43, 39.03], [-1.24, 10.77, 38.33], [3.08, 7.71, 38.02], [-3.52, 9.85, 37.21], [0.33, 7.14, 36.97], [0.07, 9.84, 36.21], [-5.85, 11.6, 35.21], [-3.43, 12.31, 34.44], [2.28, 8.06, 33.98], [-2.9, 9.36, 33.57], [2.39, 5.47, 33.03], [0.44, 9.25, 32.24], [-4.2, 12.83, 31.95], [1.06, 7.32, 30.47], [-3.91, 10.18, 30.95], [-1.19, 10.79, 30.23], [0.12, 2.22, 53.02], [-0.07, 4.87, 52.21], [-5.8, 8.93, 52.21], [-2.95, 4.39, 51.14], [-7.95, 7.92, 50.97], [-3.57, 7.35, 50.17], [0.69, 4.34, 49.83], [-5.91, 6.48, 49.08], [-2.06, 3.71, 48.81], [-2.31, 6.46, 48.02], [-8.29, 8.15, 47.06], [-5.65, 8.82, 46.31], [0.07, 4.78, 46.08], [-5.28, 6.02, 45.25], [-0.05, 2.33, 44.94], [-2.16, 6.37, 44.24], [-6.5, 9.43, 43.94], [-2.27, 3.91, 43.11], [-6.13, 6.62, 42.88], [-3.48, 7.31, 42.12], [0.11, 2.23, 41.15], [-0.16, 4.92, 40.4], [-5.86, 8.99, 40.18], [-2.91, 4.37, 39.34], [-8.12, 8.05, 39.03], [-3.63, 7.39, 38.33], [0.7, 4.33, 38.02], [-5.91, 6.48, 37.21], [-2.05, 3.76, 36.97], [-2.31, 6.46, 36.21], [-8.46, 8.12, 35.18], [-5.3, 8.65, 34.39], [0.14, 4.76, 34.2], [-4.97, 6.03, 33.62], [-0.09, 2.36, 33.09], [-2.66, 6.48, 32.61], [-6.48, 9.42, 32.08], [-2.4, 4.03, 31.6], [-6.28, 6.8, 30.7], [-3.6, 7.38, 30.22]], "relaxed_positions_A": [[-4.71, 10.83, 7.52], [-6.89, 9.85, 8.18], [-9.19, 6.59, 8.15], [-6.96, 7.55, 7.46], [1.25, 4.32, 9.7], [-6.06, 6.8, 9.64], [-3.58, 10.11, 9.77], [-3.69, 7.49, 9.9], [-7.22, 7.52, 11.73], [-4.78, 13.5, 11.87], [-7.17, 10.14, 11.85], [-4.71, 11.05, 11.96], [-3.53, 7.68, 13.82], [-1.2, 3.38, 13.92], [-5.98, 6.76, 13.92], [1.14, 4.14, 14.02], [-4.84, 10.9, 15.89], [2.39, 3.38, 15.99], [0.0, 0.0, 15.99], [-7.12, 7.68, 16.08], [1.25, 4.3, 17.96], [-5.98, 6.76, 18.06], [-1.2, 3.38, 18.06], [-3.65, 7.52, 18.15], [-7.23, 7.52, 20.03], [0.0, 0.0, 20.12], [2.39, 3.38, 20.12], [-4.73, 11.06, 20.22], [-3.53, 7.68, 22.09], [-3.59, 10.14, 22.19], [-5.98, 6.76, 22.19], [1.14, 4.14, 22.29], [-4.82, 10.86, 24.19], [2.4, 3.38, 24.26], [-4.78, 13.48, 24.25], [-7.12, 7.69, 24.36], [1.32, 4.23, 26.27], [1.23, 6.65, 26.35], [-1.14, 3.42, 26.23], [-3.64, 7.48, 26.43], [-7.16, 7.72, 28.4], [-9.26, 6.65, 28.04], [1.97, 3.62, 28.81], [-4.96, 11.07, 28.49], [-2.31, 4.08, 7.52], [0.28, 9.85, 8.18], [-2.02, 6.59, 8.15], [0.21, 7.55, 7.46], [-5.92, 4.32, 9.7], [1.11, 6.8, 9.64], [-1.18, 3.35, 9.77], [3.48, 7.49, 9.9], [-0.05, 7.52, 11.73], [-2.39, 6.75, 11.87], [-4.77, 3.39, 11.85], [-2.32, 4.29, 11.96], [-1.14, 0.92, 13.82], [-3.59, 10.14, 13.92], [1.19, 6.76, 13.92], [-1.26, 10.9, 14.02], [-2.45, 4.14, 15.89], [-4.78, 3.38, 15.99], [-2.39, 6.76, 15.99], [0.05, 7.68, 16.08], [-5.92, 4.3, 17.96], [1.19, 6.76, 18.06], [-3.59, 10.14, 18.06], [3.52, 7.52, 18.15], [-0.06, 7.52, 20.03], [-2.39, 6.76, 20.12], [-4.78, 3.38, 20.12], [-2.34, 4.3, 20.22], [-1.14, 0.92, 22.09], [-1.2, 3.38, 22.19], [1.19, 6.76, 22.19], [-1.26, 10.9, 22.29], [-2.48, 4.14, 24.11], [-0.03, 10.12, 24.24], [-2.39, 6.75, 24.24], [0.06, 7.67, 24.4], [-5.98, 4.38, 26.15], [-6.01, 6.83, 26.39], [-3.62, 10.11, 26.41], [3.53, 7.54, 26.4], [-0.07, 7.52, 28.31], [-2.3, 6.47, 28.21], [-4.57, 3.35, 28.06], [-2.12, 4.07, 28.55], [2.54, 5.65, 53.02], [2.36, 8.3, 52.22], [-3.37, 12.36, 52.21], [-0.53, 7.81, 51.15], [-5.52, 11.35, 50.98], [-1.14, 10.77, 50.17], [3.12, 7.77, 49.83], [-3.48, 9.91, 49.08], [0.36, 7.13, 48.82], [0.11, 9.89, 48.03], [-5.87, 11.57, 47.07], [-3.23, 12.24, 46.32], [2.49, 8.2, 46.09], [-2.85, 9.44, 45.26], [2.37, 5.75, 44.95], [0.26, 9.8, 44.24], [-4.07, 12.86, 43.94], [0.16, 7.34, 43.12], [-3.71, 10.04, 42.89], [-1.06, 10.74, 42.12], [2.53, 5.66, 41.16], [2.26, 8.35, 40.41], [-3.44, 12.41, 40.18], [-0.49, 7.8, 39.35], [-5.7, 11.48, 39.04], [-1.21, 10.81, 38.34], [3.12, 7.76, 38.03], [-3.49, 9.9, 37.21], [0.37, 7.19, 36.98], [0.11, 9.89, 36.22], [-5.87, 11.61, 35.22], [-3.45, 12.33, 34.43], [2.26, 8.06, 33.99], [-2.9, 9.33, 33.6], [2.38, 5.51, 33.07], [0.37, 9.24, 32.16], [-4.19, 12.83, 31.95], [1.07, 7.3, 30.44], [-3.9, 10.19, 30.93], [-1.12, 10.75, 30.24], [0.15, 2.27, 53.02], [-0.03, 4.92, 52.22], [-5.76, 8.98, 52.21], [-2.91, 4.44, 51.15], [-7.91, 7.97, 50.98], [-3.53, 7.39, 50.17], [0.73, 4.39, 49.83], [-5.87, 6.53, 49.08], [-2.03, 3.75, 48.82], [-2.28, 6.51, 48.03], [-8.25, 8.2, 47.07], [-5.61, 8.87, 46.32], [0.11, 4.83, 46.09], [-5.24, 6.06, 45.26], [-0.01, 2.37, 44.95], [-2.12, 6.42, 44.24], [-6.46, 9.48, 43.94], [-2.23, 3.96, 43.12], [-6.1, 6.66, 42.89], [-3.44, 7.36, 42.12], [0.14, 2.28, 41.16], [-0.12, 4.97, 40.41], [-5.83, 9.04, 40.18], [-2.87, 4.42, 39.35], [-8.09, 8.1, 39.04], [-3.59, 7.44, 38.34], [0.73, 4.38, 38.03], [-5.87, 6.52, 37.21], [-2.02, 3.81, 36.98], [-2.28, 6.51, 36.22], [-8.47, 8.14, 35.14], [-5.29, 8.63, 34.39], [0.14, 4.77, 34.25], [-4.91, 6.04, 33.61], [-0.16, 2.39, 33.05], [-2.63, 6.58, 32.57], [-6.44, 9.4, 32.05], [-2.39, 4.01, 31.74], [-6.25, 6.82, 30.76], [-3.62, 7.39, 30.18]], "largest_force_eV_per_A": 0.019}, "notes_on_the_results": {"warnings": ["The joined cell has rearranged, moving an atom of Se in Sb₂Se₃ by 1.3 Å, and another search could end elsewhere."]}, "run_times": ["structure search with the learned potential PET-MAD and D3 (168 atoms): 551 s on 16 vCPUs (AMD EPYC).", "r²SCAN+rVV10 potentials and edges of a bulk crystal in our DFT code, 2 runs (8 to 20 atoms): 6 to 27 s each on 16 vCPUs (AMD EPYC).", "HSE06 band edges of a bulk crystal in our DFT code, 2 runs (8 to 20 atoms): 9 to 43 s each on 16 vCPUs (AMD EPYC).", "r²SCAN+rVV10 relaxation of a slab in our DFT code, 3 runs (80 to 168 atoms): 122 to 658 s each on 16 vCPUs (AMD EPYC).", "r²SCAN+rVV10 single point of a slab in our DFT code, 3 runs (80 to 168 atoms): 96 to 499 s each on 16 vCPUs (AMD EPYC)."]}